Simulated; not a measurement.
{"reaction": "MoO2Br2 + Zn(C2H5)2 → MoO2(C2H5)Br + Zn(C2H5)Br", "what": "Exchange of ligands in the gas: Br on Mo changes places with C2H5 on the Zn of Zn(C2H5)2.", "about": "One reaction of two uncharged molecules in the gas. The first is a precursor for atomic layer or chemical vapour deposition, a fragment of one or the product of its earlier exchanges, and the other a co-reactant, etchant, by-product or radical that it may meet. Such reactions run where doses overlap, and are only analogues of those on a surface. The reaction was listed by rule, so the same pair may react faster in another way, and its molecules may never have been made. Each is taken as a monomer, though some, such as BH3 and many of Al's, dimerise. Formulas show which atoms are joined, and no multiple bonds.", "method": {"program": "PySCF 2.15.1, in Gaussian basis sets with density fitting. Elements beyond Kr have scalar-relativistic core potentials, and lighter ones no relativity.", "search": "The learned potential OrbMol-v2 searched each molecule's shapes, conformers and spins. It sought the path from random guesses with the bonds half made, and by drawing the free molecules together, and followed each saddle down on both sides. Isomers of one complex are taken to interconvert freely.", "structures": "The lowest few forms of each molecule and the lowest path's saddles were relaxed in ωB97X-D3(BJ), in def2-TZVP with def2-SVP on C and H. So were that path's intermediates, and the reactants' complex and the deepest one where the potential binds them by over 34 kJ/mol, in one whole spin. That functional also gave the harmonic vibrations (by finite differences), the dipoles, the Mayer bond orders and the Hirshfeld charges, whose free atoms are spherical, spin-restricted Hartree–Fock ones.", "energies": "Single points on those structures in def2-TZVPD, with no counterpoise correction. ωB97M-V is the main method, and each molecule has the spin that is lowest in it. Open shells are unrestricted, and so is a singlet saddle, pair's complex or molecule with a partly filled d shell, where ωB97X-D3(BJ) finds that lower. Those states were tested for stability only in that functional, from which the others start. The d⁰ molecules of Cr, Ru and Os were tested too, unless a doubt says otherwise, but are taken as open shells only where all four functionals prefer that by 8 kJ/mol or more, since exact exchange favours it. Other singlet molecules are restricted and untested. r²SCAN has no exact exchange, and usually puts barriers too low. Spin–orbit coupling is left out, but for the levels of free O, OH and halogen atoms, which are from separate first-order PBE0 runs in our DFT code.", "CCSD(T)": "On restricted Hartree–Fock orbitals with a frozen core, in def2-TZVPP, plus MP2's change on going to def2-QZVPP. It isn't extrapolated to a complete basis. Transition metals' outer s and p shells, and the d shells of Ga to Br and In to I, are correlated in these valence bases with no counterpoise correction, which overbinds their saddles and complexes (by up to 26 kJ/mol, or 39%, in a few tests in MP2).", "thermal_terms": "Ideal gases at 1 bar, of rigid rotors with unscaled harmonic vibrations, each in one conformer. The entropy of modes under about 100 cm⁻¹ is damped by Grimme's formula. All the methods share these terms.", "rates": "Transition-state theory from the free reactants over each saddle, with Eckart's tunnelling. That is in series with their meeting, as hard spheres 5 Å across, and with the products' parting, by detailed balance with such a meeting (or for a single product, with its falling apart at kT/h). They're forward rates, in the limit of high pressure, with any complex in a steady state. An error of 10 kJ/mol changes one eightfold at 300 °C. The shared entropies' error can be tenfold too, and isn't in the spread."}, "known_errors": ["Against measurements on small molecules, ωB97M-V missed three of our five marks. Its reaction enthalpies are off by 7 kJ/mol on average (8%) in 27 cases with no transition metal, which passed, and by 20 (24%) in 14 with one, which missed. Its 16 rates of abstraction are off threefold on average, which passed. Its 12 other rates are off twentyfold, and their changes between like cases by 106%, which missed. The worst are its only two of transition metals: Ti(NMe2)4 with NH3 is ten million times too slow, for no known reason, and Fe(CO)4 with H2, which changes spin, 20,000 times too fast. Its 20 activation energies are off by 7 kJ/mol (42%), which missed. In that order CCSD(T), which lacks that Ti case, is off by 6%, 16%, elevenfold, eightfold and 21%. Four more cases have no calculated rate. Nearly all the rates are of silanes and germanes, and none is of Mo, W, Ru, Rh or Ir, nor of an exchange between centres, a silylation, an addition to an oxo or a transfer of O.", "In 47 random cases with a rate, most of them small, a separate search from other random starts gave one over ten times higher in 1 (2%), by 300,000 times, and over ten times lower in 2.", "DFT refines only the potential's lowest saddle for a stage, unless that fails. "], "molecules": {"MoO2Br2": {"spin": "singlet", "reacting_bonds": ["Mo–Br 2.38 Å, order 1.03"], "charges_e": ["Mo +0.83"], "dipole_D": 1.25, "symmetry_number": 2}, "Zn(C2H5)2": {"spin": "singlet", "reacting_bonds": ["Zn–C 1.96 Å, order 0.97"], "charges_e": ["Zn +0.48"], "dipole_D": 0.13, "symmetry_number": 2}, "MoO2(C2H5)Br": {"spin": "singlet", "reacting_bonds": ["Mo–C 2.09 Å, order 1.03"], "charges_e": ["Mo +0.85"], "dipole_D": 2.93, "symmetry_number": 1}, "Zn(C2H5)Br": {"spin": "singlet", "reacting_bonds": ["Zn–Br 2.24 Å, order 1.04"], "charges_e": ["Zn +0.48"], "dipole_D": 2.51, "symmetry_number": 1}}, "reaction_enthalpy_at_298_K_kJ_mol": {"ωB97M-V": -66.3, "PW6B95-D3(BJ)": -61.6, "PBE0-D3(BJ)": -62.6, "r²SCAN-D4": -56.1, "CCSD(T)": -55.7, "range": "10.6 kJ/mol, 18% of their mean size", "signs": "agree"}, "of_which_zero_point_kJ_mol": 0.6, "reaction_entropy_at_298_K_J_mol_K": 5.7, "ωB97M-V_reaction_free_energy_at_1_bar_kJ_mol": {"100 °C": -68.5, "200 °C": -69.2, "300 °C": -69.9, "400 °C": -70.7}, "paths": [{"whole_spin": "singlet", "tries": 176, "path": "The lowest found. A lower one may exist.", "stages": [{"saddle_between": "the reactants' complex and the products' complex, by descents in DFT", "imaginary_mode_cm-1": "100i", "enthalpy_over_the_free_reactants_at_298_K_kJ_mol": {"ωB97M-V": 3.9, "PW6B95-D3(BJ)": -5.1, "PBE0-D3(BJ)": 0.4, "r²SCAN-D4": -2.4, "range": "9.0 kJ/mol, of values near zero", "signs": "differ"}, "of_which_zero_point_kJ_mol": 3.2, "entropy_at_298_K_J_mol_K": -192.0, "parting": ["Mo–Br 2.44 Å, order 0.98", "Zn–C 1.99 Å, order 0.88"], "forming": ["Mo–C 3.01 Å, order 0.17", "Zn–Br 3.01 Å, order 0.06"], "charge_on_the_first_reactants_atoms_e": 0.0, "structure_Å": "Mo 0.00 0.00 0.00; Br -1.99 1.31 0.07; Br -0.73 -1.65 -1.64; O 1.19 1.08 -0.38; O 0.22 -0.54 1.56; Zn 1.11 -2.73 0.49; C 0.03 -4.11 1.35; H 0.57 -4.47 2.25; H -0.03 -4.99 0.68; C -1.38 -3.64 1.73; H -1.35 -2.79 2.44; H -1.95 -3.30 0.85; H -1.97 -4.44 2.21; C 2.52 -1.60 -0.34; H 2.32 -0.91 -1.17; H 3.00 -2.46 -0.86; C 3.50 -0.98 0.66; H 3.05 -0.11 1.17; H 4.43 -0.64 0.18; H 3.79 -1.70 1.45"}], "lowest_complexes_found": [{"what": "the products' complex", "enthalpy_over_the_free_reactants_at_298_K_kJ_mol": {"ωB97M-V": -106.3, "PW6B95-D3(BJ)": -106.5, "PBE0-D3(BJ)": -103.2, "r²SCAN-D4": -98.5, "range": "8.0 kJ/mol, 8% of their mean size", "signs": "agree"}, "entropy_at_298_K_J_mol_K": -173.9, "parting": ["Mo–Br 2.91 Å, order 0.41", "Zn–C 4.18 Å, order 0.00"], "forming": ["Mo–C 2.10 Å, order 1.07", "Zn–Br 2.37 Å, order 0.66"], "other_bonds_between_the_two": ["O–Zn 2.10 Å, order 0.29"], "charge_on_the_first_reactants_atoms_e": -0.23}, {"what": "the reactants' complex", "enthalpy_over_the_free_reactants_at_298_K_kJ_mol": {"ωB97M-V": -22.0, "PW6B95-D3(BJ)": -27.1, "PBE0-D3(BJ)": -22.1, "r²SCAN-D4": -24.7, "range": "5.1 kJ/mol, 21% of their mean size", "signs": "agree"}, "entropy_at_298_K_J_mol_K": -171.9, "parting": ["Mo–Br 2.38 Å, order 1.07", "Zn–C 1.96 Å, order 0.96"], "forming": ["Mo–C 3.74 Å, order 0.00", "Zn–Br 4.85 Å, order 0.00"], "charge_on_the_first_reactants_atoms_e": 0.08}]}], "rates": {"°C": [100, 200, 300, 400], "log10_rate_constant_cm3_per_molecule_and_s": {"ωB97M-V": [-17.1, -16.9, -16.8, -16.6], "PW6B95-D3(BJ)": [-15.9, -15.9, -15.9, -15.9], "PBE0-D3(BJ)": [-16.6, -16.5, -16.4, -16.4], "r²SCAN-D4": [-16.2, -16.2, -16.2, -16.1], "range": [1.2, 1.0, 0.9, 0.7]}, "ωB97M-V_log10_chance_per_collision": [-7.5, -7.3, -7.2, -7.1], "ωB97M-V_limited_at_300_°C_by": "a saddle", "ωB97M-V_tunnelling_factor_at_the_highest_saddle": [1.0, 1.0, 1.0, 1.0]}, "run_times": ["search over shapes, conformers and spins, with the learned potential OrbMol-v2, 4 runs (5 to 15 atoms): 17 to 30 s each on 4 vCPUs (AMD EPYC).", "ωB97X-D3(BJ) relaxations and vibrations, and single points in four functionals, in PySCF, 3 runs (5 to 15 atoms): 280 to 787 s each on 8 vCPUs (AMD EPYC).", "ωB97X-D3(BJ) relaxations and vibrations, and single points in four functionals, in PySCF (9 atoms): 320 s on 4 vCPUs (AMD EPYC).", "search for a reaction's path, with the learned potential OrbMol-v2, 2 runs (20 atoms): 435 to 627 s each on 16 vCPUs (AMD EPYC, Intel Xeon).", "ωB97X-D3(BJ) saddle search and vibrations, and single points in four functionals, in PySCF (20 atoms): 6,026 s on 16 vCPUs (AMD EPYC).", "ωB97X-D3(BJ) relaxation of a complex, its vibrations, and single points in four functionals, in PySCF, 2 runs (20 atoms): 2,364 to 3,107 s each on 16 vCPUs (AMD EPYC).", "CCSD(T) in a triple-zeta basis, and MP2 in that and a quadruple-zeta one, in PySCF (5 atoms): 796 s on 8 vCPUs (AMD EPYC).", "CCSD(T) in a triple-zeta basis, and MP2 in that and a quadruple-zeta one, in PySCF, 3 runs (9 to 15 atoms): 474 to 1,568 s each on 16 vCPUs (AMD EPYC, Intel Xeon)."]}